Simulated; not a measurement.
{"series": "Core-level shifts of the host's atoms around a guest on a site of Al next to C on a site of Al in α-Al₂O₃", "what_changes": "the guest and the charge, and with them at times the shape or the kind of site", "about": "These values are gathered from the members' own records, and the series may have further members that aren't given here. A pair of members is compared in the methods that have both. The methods disagree on it if two put it in opposite orders, each by more than any stated margin, and it's otherwise too close to tell if one is within that margin. Signs are counted likewise. A percentage is null where the mean size is within the margin. Agreement between methods doesn't show that they're right.", "quantities": [{"quantity": "the O 1s shift of any O that is bonded to H, or else of the defect's own O, or else of the one whose bonds it changes most, or if our count of bonds finds none, of the one within 5.5 Å that has the largest initial-state shift, against its own site in the perfect crystal (or, if it's on none, the mean of the sites), in eV", "methods_and_checks": ["Each is a ΔSCF shift in VASP, with a whole core hole, on r²SCAN's structure in a cell of 190 sites, and is positive for a higher binding energy. A small v is a vacancy. This method missed its lab check: r²SCAN's shifts of hosts' atoms were a mean 56% off those measured for the same bonds at surfaces, at interfaces and in films, mostly too large at charged defects and too small at neutral ones, and its shifts of guests were 89% off. That of Si–H in silicon had the wrong sign, and no metal's line was checked."], "members": [{"member": "C_Al–C_Al(+2)", "note": "The O is on or near a site of its own, 1.3 Å from the nearest part of the defect, and has 1 C at 1.27 Å and 2 Al at 1.96 to 2.21 Å.", "r²SCAN": 2.77, "HSE06": 2.77, "PBEsol": 2.64}, {"member": "C_Al–C_Al(-2)", "note": "The O is on or near a site of its own, 1.4 Å from the nearest part of the defect, and has 1 C at 1.42 Å and 3 Al at 1.92 to 2.20 Å. Another O shifts the other way, by -2.07 eV in r²SCAN.", "r²SCAN": 1.09, "HSE06": 1.13, "PBEsol": 1.05}], "agreement": {"margin": 0.1, "all methods": {"on_each_member's_sign": {"agree": 2, "disagree": 0}, "on_each_pair's_order": {"agree": 1, "disagree": 0}}, "HSE06 against r²SCAN": {"on_each_member's_sign": {"agree": 2, "disagree": 0}, "on_each_pair's_order": {"agree": 1, "disagree": 0}, "mean_difference": 0.02, "mean_absolute_difference_as_percent_of_the_mean_size": 1.0, "mean_absolute_difference_in_changes_between_members_as_percent_of_their_mean_size": 2.4}, "PBEsol against r²SCAN": {"on_each_member's_sign": {"agree": 2, "disagree": 0}, "on_each_pair's_order": {"agree": 1, "disagree": 0}, "mean_difference": -0.085, "mean_absolute_difference_as_percent_of_the_mean_size": 4.4, "mean_absolute_difference_in_changes_between_members_as_percent_of_their_mean_size": 5.4}}}]}